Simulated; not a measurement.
{"series": "Paramagnetic Li as an interstitial, at the charge 0, with S = 1/2", "what_changes": "the host or the site, and with them perhaps the atom that holds the spin", "about": "These values are gathered from the members' own records, and the series may have further members that aren't given here. A pair of members is compared in the methods that have both. The methods disagree on it if two put it in opposite orders, each by more than any stated margin, and it's otherwise too close to tell if one is within that margin. Signs are counted likewise. A percentage is null where the mean size is within the margin. Agreement between methods doesn't show that they're right.", "quantities": [{"quantity": "the isotropic hyperfine coupling of ⁷Li, in MHz", "methods_and_checks": ["These are calculated by DFT in VASP, in HSE06, a dielectric-dependent PBE0, r²SCAN and PBEsol, all at HSE06's static structure, with no spin–orbit coupling. Even in the hybrids, a small isotropic part can be off by tens of per cent or more for that reason, as each record's tests on radicals show. Each cell has one k-point. For the same spin density a coupling goes as 1/S. Against measured couplings, HSE06's median error in size was 7% for nuclei other than transition-metal guests' own, which passed our check, and 39% for those, which missed it: d³ and d⁵ ions were too small, and the d⁷ and d⁸ ions of Co, Ni and Cu too large."], "members": [{"member": "Li_i(0) in monoclinic HfO₂", "note": "never the lowest charge", "HSE06": 0.56, "DD-PBE0": 0.55, "PBEsol": 0.45}, {"member": "Li_i(0) in α-quartz SiO₂", "note": "never the lowest charge", "HSE06": 2.72, "DD-PBE0": 2.22, "PBEsol": 4.26}], "agreement": {"margin": 1.0, "all methods": {"on_each_member's_sign": {"agree": 1, "disagree": 0, "too_close_to_tell": 1}, "on_each_pair's_order": {"agree": 1, "disagree": 0}}, "DD-PBE0 against HSE06": {"on_each_member's_sign": {"agree": 1, "disagree": 0, "too_close_to_tell": 1}, "on_each_pair's_order": {"agree": 1, "disagree": 0}, "mean_difference": -0.255, "mean_absolute_difference_as_percent_of_the_mean_size": 15.5, "mean_absolute_difference_in_changes_between_members_as_percent_of_their_mean_size": 22.7}, "PBEsol against HSE06": {"on_each_member's_sign": {"agree": 1, "disagree": 0, "too_close_to_tell": 1}, "on_each_pair's_order": {"agree": 1, "disagree": 0}, "mean_difference": 0.715, "mean_absolute_difference_as_percent_of_the_mean_size": 50.3, "mean_absolute_difference_in_changes_between_members_as_percent_of_their_mean_size": 76.4}}}, {"quantity": "the net spin in the space that is nearer to the guest than to any other atom, in electrons", "methods_and_checks": ["These are calculated by DFT in VASP, in HSE06, a dielectric-dependent PBE0, r²SCAN and PBEsol, all at HSE06's static structure, with no spin–orbit coupling. Even in the hybrids, a small isotropic part can be off by tens of per cent or more for that reason, as each record's tests on radicals show. Each cell has one k-point. For the same spin density a coupling goes as 1/S. Against measured couplings, HSE06's median error in size was 7% for nuclei other than transition-metal guests' own, which passed our check, and 39% for those, which missed it: d³ and d⁵ ions were too small, and the d⁷ and d⁸ ions of Co, Ni and Cu too large."], "members": [{"member": "Li_i(0) in monoclinic HfO₂", "note": "never the lowest charge", "HSE06": 0.008, "DD-PBE0": 0.008, "r²SCAN": 0.007, "PBEsol": 0.009}, {"member": "Li_i(0) in α-quartz SiO₂", "note": "never the lowest charge", "HSE06": 0.006, "DD-PBE0": 0.005, "r²SCAN": 0.006, "PBEsol": 0.008}], "agreement": {"margin": 0.02, "all methods": {"on_each_member's_sign": {"agree": 0, "disagree": 0, "too_close_to_tell": 2}, "on_each_pair's_order": {"agree": 0, "disagree": 0, "too_close_to_tell": 1}}, "DD-PBE0 against HSE06": {"on_each_member's_sign": {"agree": 0, "disagree": 0, "too_close_to_tell": 2}, "on_each_pair's_order": {"agree": 0, "disagree": 0, "too_close_to_tell": 1}, "mean_difference": -0.0005, "mean_absolute_difference_as_percent_of_the_mean_size": null, "mean_absolute_difference_in_changes_between_members_as_percent_of_their_mean_size": null}, "r²SCAN against HSE06": {"on_each_member's_sign": {"agree": 0, "disagree": 0, "too_close_to_tell": 2}, "on_each_pair's_order": {"agree": 0, "disagree": 0, "too_close_to_tell": 1}, "mean_difference": -0.0005, "mean_absolute_difference_as_percent_of_the_mean_size": null, "mean_absolute_difference_in_changes_between_members_as_percent_of_their_mean_size": null}, "PBEsol against HSE06": {"on_each_member's_sign": {"agree": 0, "disagree": 0, "too_close_to_tell": 2}, "on_each_pair's_order": {"agree": 0, "disagree": 0, "too_close_to_tell": 1}, "mean_difference": 0.0015, "mean_absolute_difference_as_percent_of_the_mean_size": null, "mean_absolute_difference_in_changes_between_members_as_percent_of_their_mean_size": null}}}]}